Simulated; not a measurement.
{"material": "amorphous Mg₅₅Si₃₂Al₁₃ oxide", "family": "silicate, aluminate and oxynitride glasses", "design": {"Al": 13, "Mg": 55, "Sr": 0, "La": 0, "Y": 0, "Sc": 0, "Ta": 0, "Ti": 0, "nitrogen": 0}, "nominal_atomic_percent": {"Mg": 23.06, "Si": 13.42, "Al": 5.45, "O": 58.07}, "method": "One small cell of this glass, which a learned potential quenched from the melt. r²SCAN in the DFT code relaxed the atoms without spin, in a cell whose volume the potential had set, and HSE06 was run on the result. A gap lies between a cell's highest filled and lowest empty levels at Γ, so tail and defect states count. The formation energy is from the elements' crystals and O₂ and N₂ molecules, with no correction. The quench is many orders of magnitude faster than any real melt's, and the glass has no hydrogen or pores, so a deposited film may be denser or lighter. This composition may crystallise or unmix when it is really melted.", "check_against_measurements": "None of these values has been checked against measurements.", "atoms_in_the_cell": {"Al": 6, "Mg": 18, "O": 47, "Si": 10}, "shows_crystalline_order": false, "formation_energy_ev_per_atom": -2.947, "r2scan_gap_ev": 3.649, "hse06_gap_ev": 4.736, "relaxation": {"converged": true, "steps": 4, "energy_change_ev": -0.058, "largest_force_left_ev_per_angstrom": 0.052}, "structure_from_the_learned_potential": {"cubic_cell_side_angstrom": 9.92, "positions_angstrom": {"Al": [[5.848, 1.144, 3.341], [5.891, 6.979, 0.331], [3.707, 2.755, 9.783], [3.948, 9.302, 8.742], [1.972, 5.119, 1.487], [8.33, 1.709, 8.392]], "Mg": [[1.328, 7.385, 9.288], [8.36, 5.872, 2.302], [0.895, 9.493, 7.256], [6.149, 5.996, 6.924], [3.98, 5.252, 8.639], [3.443, 4.495, 4.922], [8.021, 1.457, 4.969], [0.534, 4.71, 7.991], [1.189, 0.556, 0.018], [3.454, 9.758, 5.567], [5.545, 2.712, 7.041], [0.99, 7.569, 4.709], [3.413, 8.405, 1.842], [6.686, 8.572, 2.772], [6.396, 4.169, 0.025], [9.9, 4.503, 5.109], [6.599, 9.406, 7.06], [8.531, 8.665, 9.796]], "O": [[6.208, 0.41, 1.729], [2.129, 6.121, 7.994], [5.326, 5.004, 4.032], [4.637, 0.907, 9.487], [7.365, 7.508, 1.214], [2.186, 9.091, 8.774], [6.515, 4.198, 6.14], [5.957, 5.936, 8.852], [9.288, 5.693, 6.642], [2.414, 2.188, 8.603], [9.12, 3.279, 8.755], [4.121, 2.44, 1.64], [1.929, 2.091, 3.183], [6.874, 0.007, 4.224], [4.482, 8.058, 0.069], [7.309, 7.561, 6.798], [9.427, 7.482, 8.521], [1.968, 0.901, 6.309], [8.063, 4.383, 1.041], [9.714, 8.332, 6.067], [7.083, 2.028, 9.692], [1.866, 8.549, 3.24], [3.218, 5.362, 2.845], [4.175, 5.885, 6.535], [9.547, 0.478, 8.618], [0.795, 4.408, 2.771], [1.124, 3.462, 6.582], [4.663, 9.474, 7.123], [5.548, 5.506, 1.4], [3.683, 2.913, 6.216], [4.926, 7.494, 2.897], [4.972, 3.474, 8.754], [1.798, 6.973, 1.242], [6.854, 9.46, 9.148], [4.131, 0.743, 3.665], [2.675, 0.311, 1.379], [8.001, 4.961, 4.033], [9.645, 7.161, 3.056], [6.51, 2.638, 4.018], [9.442, 2.516, 4.106], [7.352, 1.45, 6.903], [3.041, 4.416, 0.262], [1.852, 5.744, 5.29], [0.039, 2.436, 1.298], [2.502, 8.072, 6.046], [0.166, 8.956, 1.036], [0.553, 4.927, 0.188]], "Si": [[9.378, 3.739, 0.394], [8.904, 7.24, 6.977], [0.506, 2.803, 2.878], [6.691, 4.2, 4.531], [2.674, 6.534, 6.488], [6.166, 0.729, 0.117], [0.792, 7.981, 2.159], [3.186, 1.393, 2.447], [2.276, 2.37, 6.935], [4.738, 5.868, 2.75]]}}, "structure_relaxed_by_dft": {"cubic_cell_side_angstrom": 9.92, "positions_angstrom": {"Al": [[5.865, 1.143, 3.325], [5.898, 6.997, 0.322], [3.716, 2.738, 9.764], [3.933, 9.31, 8.751], [1.967, 5.121, 1.492], [8.323, 1.704, 8.406]], "Mg": [[1.317, 7.377, 9.281], [8.364, 5.872, 2.288], [0.907, 9.503, 7.259], [6.153, 5.996, 6.925], [3.965, 5.248, 8.654], [3.441, 4.513, 4.901], [8.037, 1.442, 4.977], [0.519, 4.709, 7.974], [1.166, 0.543, 0.043], [3.441, 9.742, 5.576], [5.532, 2.72, 7.035], [0.986, 7.587, 4.722], [3.428, 8.406, 1.859], [6.681, 8.554, 2.785], [6.382, 4.16, 0.041], [0.014, 4.54, 5.072], [6.59, 9.392, 7.091], [8.532, 8.672, 9.808]], "O": [[6.192, 0.375, 1.723], [2.123, 6.116, 7.986], [5.331, 4.995, 4.027], [4.639, 0.916, 9.469], [7.366, 7.499, 1.236], [2.17, 9.099, 8.785], [6.527, 4.195, 6.138], [5.959, 5.941, 8.854], [9.298, 5.712, 6.614], [2.422, 2.206, 8.574], [9.111, 3.277, 8.756], [4.152, 2.435, 1.633], [1.959, 2.124, 3.177], [6.886, 0.004, 4.214], [4.475, 8.064, 0.081], [7.309, 7.562, 6.784], [9.412, 7.49, 8.518], [1.961, 0.909, 6.291], [8.054, 4.361, 1.06], [9.698, 8.358, 6.068], [7.079, 2.013, 9.709], [1.876, 8.538, 3.245], [3.218, 5.349, 2.852], [4.174, 5.894, 6.532], [9.541, 0.476, 8.641], [0.781, 4.421, 2.798], [1.102, 3.454, 6.567], [4.658, 9.472, 7.127], [5.535, 5.521, 1.39], [3.68, 2.921, 6.188], [4.923, 7.485, 2.918], [4.973, 3.485, 8.746], [1.81, 6.973, 1.241], [6.844, 9.437, 9.153], [4.146, 0.745, 3.662], [2.679, 0.316, 1.38], [7.998, 4.971, 4.027], [9.659, 7.149, 3.06], [6.532, 2.63, 4.029], [9.451, 2.505, 4.099], [7.358, 1.427, 6.907], [3.028, 4.39, 0.271], [1.855, 5.753, 5.289], [0.078, 2.451, 1.287], [2.473, 8.078, 6.075], [0.162, 8.95, 1.058], [0.53, 4.938, 0.187]], "Si": [[9.37, 3.741, 0.387], [8.904, 7.249, 6.969], [0.52, 2.814, 2.875], [6.696, 4.196, 4.528], [2.675, 6.536, 6.489], [6.159, 0.709, 0.112], [0.804, 7.974, 2.169], [3.208, 1.4, 2.44], [2.274, 2.377, 6.91], [4.738, 5.862, 2.746]]}}, "run_times": ["a learned potential's quench at 7 K/ps in LAMMPS, 4 melts to a run, 4 runs (398 to 403 atoms): 3,314 to 5,033 s each on 4 vCPUs (AMD EPYC, Intel Xeon).", "a learned potential's quench of 6 small cells in LAMMPS (81 atoms): 218 s on 4 vCPUs (AMD EPYC).", "r²SCAN relaxation, 6 runs (79 to 81 atoms): 14 to 53 s each on 16 vCPUs (AMD EPYC, Intel Xeon).", "r²SCAN single point, 6 runs (79 to 81 atoms): 5 to 16 s each on 16 vCPUs (AMD EPYC, Intel Xeon).", "HSE06 single point, 6 runs (79 to 81 atoms): 11 to 43 s each on 16 vCPUs (AMD EPYC, Intel Xeon)."]}